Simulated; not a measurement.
{"title": "H dissolved in PtAl₂, between its sites and at its vacancies", "series": ["H in intermetallic compounds, at vacancies", "H in intermetallic compounds, between the sites", "Light impurities in PtAl₂, at Al vacancies", "Light impurities in PtAl₂, at Pt vacancies", "Light impurities in PtAl₂, between the sites"], "method": "Plane-wave PAW DFT in VASP 6.6.1, in a neutral periodic cell of the ideal crystal, of fixed size, with no spin–orbit coupling. The supercells have no spin, though PBEsol tested the guest's main structures for a moment. The learned potentials PET-OMat-S 1.0 and PET-MAD-S 1.6 proposed structures and shaped the optimiser's steps, and give none of the values. r²SCAN relaxed them with quicker settings: a coarse 2×2×2 k-mesh, a smearing of 0.2 eV, a cutoff of 400 eV, and softer PAW datasets, some with fewer semicore shells. Those also gave the guest's force constants, by central differences with the host held still. Its final energies are single points at 500 eV, with the recommended or harder datasets, on a 5×5×5 mesh in the coarse mesh's density (Harris's energy), extrapolated from a smearing of 0.1 eV to none. For those each structure was given any symmetry that it had within 0.1 Å, and stretched to those datasets' lattice, which was relaxed at 800 eV. r²SCAN+rVV10, PBEsol and RPBE gave single points at those structures on the coarse mesh, stretched to each one's own lattice (for r²SCAN+rVV10 only to first order, by the pressure), and take r²SCAN's correction for the mesh and its force constants. Each relaxed its own gases and elements.", "search": "Each potential relaxed the guest from starts all over the crystal and within 2.8 Å of each vacancy, and shook the lowest forms. Forms with a neighbour of another element in the vacancy, and the guest at that neighbour's site, were also sought. r²SCAN screened the unlike low ones by single points, and relaxed the likeliest. A lower form can be missed, and the guest meets no other defect or guest. Twenty random cases were searched again, harder and from another seed but with the same potentials. They gave no lower interstitial, and one trap that was 0.04 eV lower. ", "definitions": "A solution energy is that of putting one guest atom in the crystal, in the lowest form found, and is positive where that costs energy. It's static unless it has the zero-point energies, of the guest and the gas alone. At a vacancy the guest may take the empty site or lie beside it, and the removed atom joins its own pure element (face-centred cubic Al; face-centred cubic Pt), so those energies are lower in a crystal that is poor in that element, and the sites are not for one equilibrium. A binding energy is that gained when an interstitial guest meets a vacancy that is already there. A solubility is the guests per host atom in equilibrium with 1 bar of each named gas, for an ideal gas and guests that don't meet. Above about −2 it only says how far the guest's activity must fall for the solution to be dilute, and any compound that the guest forms with the host would cap it. Values at a temperature count the guest's own harmonic vibrations and its equivalent places, but not the host's vibrations, expansion, melting or changes of phase, which can be worth a decade or two. A relaxation volume is the defect's swelling of the crystal at a fixed shape: the rise in the cell's pressure times its volume, over the bulk modulus for an even scaling of the perfect crystal. A free crystal's can differ much where the crystal is anisotropic or its atoms shift under pressure, and a small one even in sign. The strain energy is roughly what the even swelling would release, and hasn't been taken off.", "known_errors": "We found no sound measurement for this sort of guest and host, so these values are unchecked. In tests, a still finer mesh moved solution and binding energies by up to 0.07 eV (6%) in eight cases, harder datasets at 600 eV by up to 0.04 eV (1%) in six, and a self-consistent density moved five solution energies by up to 0.03 eV (1%). Seventeen metals' vacancies were within 3% of a second program's. The fine mesh's own correction can be 0.6 eV (20 to 60%), so the other methods, which borrow it, aren't wholly independent. The cell's size wasn't tested. Relaxation volumes come from the coarse mesh, and were up to 12% off for five interstitials, and probably about 20% for copper's vacancy, though one doubtful test gave 50%.", "host": {"name": "PtAl₂", "structure": "fluorite", "space_group": "Fm-3m (225)", "r²SCAN lattice constants, Å": [5.902, 5.902, 5.902], "r²SCAN bulk modulus, under a uniform stretch with no relaxation, GPa": 143, "supercell": "96 sites, about 12 Å or more from their images", "formation energy, eV per atom": {"r²SCAN": -0.98, "r²SCAN+rVV10": -0.95, "PBEsol": -0.87, "RPBE": -0.89}, "r²SCAN mean Bader charges, e": {"Pt": -3.83, "Al": 1.91}}, "forms": {"as an interstitial": {"solution energy, eV": {"from H₂ gas": {"static": {"r²SCAN": 0.68, "r²SCAN+rVV10": 0.64, "PBEsol": 0.47, "RPBE": 0.77}, "with zero-point energies": {"r²SCAN": 0.7, "r²SCAN+rVV10": 0.66, "PBEsol": 0.5, "RPBE": 0.8}}}, "agreement": "r²SCAN, r²SCAN+rVV10, PBEsol and RPBE put the static solution energy from H₂ gas from 0.47 to 0.77 eV, a spread of 44% of r²SCAN's value.", "log₁₀ of the solubility in this form": {"under H₂": {"100 °C": {"r²SCAN": -11.7, "r²SCAN+rVV10": -11.2, "PBEsol": -9.0, "RPBE": -13.0}, "400 °C": {"r²SCAN": -7.6, "r²SCAN+rVV10": -7.4, "PBEsol": -6.2, "RPBE": -8.4}, "800 °C": {"r²SCAN": -5.7, "r²SCAN+rVV10": -5.5, "PBEsol": -4.8, "RPBE": -6.2}}}, "r²SCAN's lowest form": {"form": "The guest lies 1.73 Å from the nearest site, which is one of Pt.", "guest's nearest atoms' distances, Å": {"Pt": [1.64]}, "guest's Bader charge, e": -0.28, "guest's Bader volume, Å³": 5.2, "quanta of the guest's vibrations, meV": [43, 43, 231], "relaxation volume, Å³": 2.9, "strain energy of the fixed cell, eV": 0.0, "atoms around the guest (x y z from it, Å)": "Pt 0.00 1.64 0.00; Al 1.54 0.21 1.54; Al -1.54 0.21 1.54; Al 1.54 0.21 -1.54; Al -1.54 0.21 -1.54; Pt 0.00 -1.23 -2.97; Pt 0.00 -1.23 2.97; Pt -2.97 -1.23 0.00; Pt 2.97 -1.23 0.00; Al 1.48 -2.70 1.48; Al -1.48 -2.70 1.48; Al 1.48 -2.70 -1.48; Al -1.48 -2.70 -1.48"}}, "at the Al vacancy": {"lone vacancy's formation energy, eV": {"r²SCAN": 2.42, "r²SCAN+rVV10": 2.49, "PBEsol": 2.45, "RPBE": 2.06}, "solution energy, with the making of the vacancy, eV": {"from H₂ gas": {"static": {"r²SCAN": 2.49, "r²SCAN+rVV10": 2.52, "PBEsol": 2.38, "RPBE": 2.32}, "with zero-point energies": {"r²SCAN": 2.51, "r²SCAN+rVV10": 2.54, "PBEsol": 2.4, "RPBE": 2.34}}}, "binding energy, eV": {"static": {"r²SCAN": 0.6, "r²SCAN+rVV10": 0.61, "PBEsol": 0.55, "RPBE": 0.51}, "with zero-point energies": {"r²SCAN": 0.61, "r²SCAN+rVV10": 0.62, "PBEsol": 0.55, "RPBE": 0.52}}, "agreement": "r²SCAN, r²SCAN+rVV10, PBEsol and RPBE put the static binding energy from 0.51 to 0.61 eV, a spread of 17% of r²SCAN's value.", "log₁₀ of the vacancies per host atom that would trap half of the guests": {"100 °C": {"r²SCAN": -8.9, "r²SCAN+rVV10": -9.0, "PBEsol": -8.1, "RPBE": -7.6}, "400 °C": {"r²SCAN": -5.1, "r²SCAN+rVV10": -5.2, "PBEsol": -4.7, "RPBE": -4.4}, "800 °C": {"r²SCAN": -3.4, "r²SCAN+rVV10": -3.4, "PBEsol": -3.1, "RPBE": -3.0}}, "in r²SCAN": {"form": "The guest lies 1.21 Å from the nearest site, which is one of Al. Site with no atom of its own within 0.7 Å: Al (1.2 Å from the guest).", "guest's nearest atoms' distances, Å": {"Pt": [1.74], "Al": [1.87]}, "guest's Bader charge, e": -0.27, "guest's Bader volume, Å³": 6.3, "quanta of the guest's vibrations, meV": [48, 104, 154], "relaxation volume, Å³": -3.5, "strain energy of the fixed cell, eV": 0.0, "atoms around the guest (x y z from it, Å)": "Pt 1.22 -1.22 -0.27; Al -0.22 0.22 -1.84; Pt -1.66 1.66 -0.28; Al -0.20 -2.75 1.20; Al 2.75 0.20 1.20; Al -0.21 -2.75 -1.77; Al 2.75 0.21 -1.77; Al -0.19 3.15 1.20; Al -3.15 0.19 1.20; Pt 1.29 1.69 2.68; Pt -1.69 -1.29 2.68"}}, "at the Pt vacancy": {"lone vacancy's formation energy, eV": {"r²SCAN": 3.88, "r²SCAN+rVV10": 3.85, "PBEsol": 3.54, "RPBE": 3.51}, "solution energy, with the making of the vacancy, eV": {"from H₂ gas": {"static": {"r²SCAN": 3.91, "r²SCAN+rVV10": 3.87, "PBEsol": 3.55, "RPBE": 3.72}, "with zero-point energies": {"r²SCAN": 3.93, "r²SCAN+rVV10": 3.89, "PBEsol": 3.58, "RPBE": 3.74}}}, "binding energy, eV": {"static": {"r²SCAN": 0.64, "r²SCAN+rVV10": 0.63, "PBEsol": 0.46, "RPBE": 0.56}, "with zero-point energies": {"r²SCAN": 0.65, "r²SCAN+rVV10": 0.63, "PBEsol": 0.47, "RPBE": 0.57}}, "agreement": "r²SCAN, r²SCAN+rVV10, PBEsol and RPBE put the static binding energy from 0.46 to 0.64 eV, a spread of 28% of r²SCAN's value.", "log₁₀ of the vacancies per host atom that would trap half of the guests": {"100 °C": {"r²SCAN": -9.4, "r²SCAN+rVV10": -9.1, "PBEsol": -6.9, "RPBE": -8.3}, "400 °C": {"r²SCAN": -5.4, "r²SCAN+rVV10": -5.3, "PBEsol": -4.1, "RPBE": -4.8}, "800 °C": {"r²SCAN": -3.6, "r²SCAN+rVV10": -3.5, "PBEsol": -2.7, "RPBE": -3.2}}, "in r²SCAN": {"form": "The guest lies 1.11 Å from the nearest site, which is one of Pt. Site with no atom of its own within 0.7 Å: Pt (1.1 Å from the guest).", "guest's nearest atoms' distances, Å": {"Al": [1.78, 1.78]}, "guest's Bader charge, e": -0.9, "guest's Bader volume, Å³": 10.2, "quanta of the guest's vibrations, meV": [44, 127, 143], "relaxation volume, Å³": -0.9, "strain energy of the fixed cell, eV": 0.0, "atoms around the guest (x y z from it, Å)": "Al -0.75 -0.75 -1.43; Al -0.75 -0.75 1.43; Al -0.72 2.32 -1.52; Al 2.32 -0.72 -1.52; Al -0.72 2.32 1.52; Al 2.32 -0.72 1.52; Pt -2.23 -2.23 0.00; Al 2.27 2.27 -1.47"}}}, "run_times": ["a perfect crystal, relaxed in r²SCAN in VASP, 4 runs (1 to 3 atoms): 50 to 246 s each on 32 vCPUs (AMD EPYC).", "a perfect crystal, relaxed in PBEsol in VASP, 3 runs (1 to 3 atoms): 27 to 56 s each on 32 vCPUs (AMD EPYC).", "a perfect crystal, relaxed in RPBE in VASP, 3 runs (1 to 3 atoms): 27 to 145 s each on 32 vCPUs (AMD EPYC).", "a perfect crystal, relaxed in r²SCAN+rVV10 in VASP, 3 runs (1 to 3 atoms): 52 to 120 s each on 32 vCPUs (AMD EPYC).", "a reference gas, relaxed in r²SCAN in VASP, with its vibrations (2 atoms): 197 s on 16 vCPUs (AMD EPYC).", "a reference gas, relaxed in PBEsol in VASP, with its vibrations (2 atoms): 195 s on 16 vCPUs (AMD EPYC).", "a reference gas, relaxed in RPBE in VASP, with its vibrations (2 atoms): 90 s on 16 vCPUs (AMD EPYC).", "a reference gas, relaxed in r²SCAN+rVV10 in VASP, with its vibrations (2 atoms): 550 s on 16 vCPUs (AMD EPYC).", "single points in r²SCAN and r²SCAN+rVV10 in VASP, with Bader charges by critic2, and r²SCAN's levels on the fine mesh, 8 runs (95 to 97 atoms): 759 to 2,592 s each on 32 vCPUs (AMD EPYC, Intel Xeon).", "a PBEsol single point in VASP, on the coarse mesh, 8 runs (95 to 97 atoms): 225 to 360 s each on 16 vCPUs (AMD EPYC).", "a RPBE single point in VASP, on the coarse mesh, 8 runs (95 to 97 atoms): 267 to 378 s each on 16 vCPUs (AMD EPYC, Intel Xeon).", "a search for forms and paths with the learned potential PET-OMat-S 1.0, which only proposes structures (97 atoms): 231 s on 8 vCPUs (AMD EPYC).", "a search for forms and paths with the learned potential PET-MAD-S 1.6, which only proposes structures (97 atoms): 571 s on 8 vCPUs (Intel Xeon).", "the choice of the next runs, with any further paths from the learned potential PET-OMat-S 1.0, 5 runs: 2 to 5 s each on 4 vCPUs (AMD EPYC).", "a r²SCAN single point in VASP, to screen a proposed structure, 12 runs (96 to 97 atoms): 220 to 465 s each on 16 vCPUs (AMD EPYC, Intel Xeon).", "a r²SCAN relaxation in VASP, with the guest's force constants, 6 runs (96 to 97 atoms): 671 to 2,323 s each on 32 vCPUs (AMD EPYC, Intel Xeon).", "a r²SCAN search for a saddle in VASP, with the guest's force constants and a descent to its ends, 3 runs (97 atoms): 955 to 2,705 s each on 32 vCPUs (AMD EPYC, Intel Xeon).", "PBEsol single points in VASP, with and without spin, 4 runs (96 to 97 atoms): 595 to 657 s each on 16 vCPUs (AMD EPYC, Intel Xeon).", "a search for single sites' forms with the learned potential PET-MAD-S 1.6, which only proposes structures, 2 runs (95 atoms): 492 to 500 s each on 4 vCPUs (AMD EPYC).", "a search for single sites' forms with the learned potential PET-OMat-S 1.0, which only proposes structures, 2 runs (95 atoms): 286 to 369 s each on 4 vCPUs (AMD EPYC).", "a r²SCAN relaxation in VASP, 2 runs (95 atoms): 400 to 449 s each on 32 vCPUs (AMD EPYC).", "a search for the guest's forms at a vacancy with the learned potential PET-OMat-S 1.0, which only proposes structures, 4 runs (96 atoms): 132 to 298 s each on 8 vCPUs (AMD EPYC, Intel Xeon).", "a search for the guest's forms at a vacancy with the learned potential PET-MAD-S 1.6, which only proposes structures, 2 runs (96 atoms): 157 to 246 s each on 8 vCPUs (AMD EPYC, Intel Xeon)."]}